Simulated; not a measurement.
{"property": "binding of a point defect to a dislocation", "host": "Mo", "host_structure": "bcc", "dislocation": "1/2⟨111⟩ 71° mixed dislocation", "burgers_vector": "1/2⟨111⟩, 2.71 Å long", "line": "⟨111⟩", "glide_plane": "{110}", "defect": "interstitial F", "series": ["Interstitials at the 1/2⟨111⟩ 71° mixed dislocation in Mo, by defect", "Interstitial F at the dislocations of Mo, by dislocation", "Interstitial F at the 1/2⟨111⟩ 71° mixed dislocation in bcc elements, by host"], "definition": "The defect's energy in the perfect crystal less that at its best place found at the core, each over the same cell without it, so that a positive value means attraction. The defect is defined by the atoms added and removed, and may take any shape.", "cell": "A periodic cell of 609 atoms, 8.1 Å long along the line, has two straight dislocations of opposite sign. Each lies 22 Å from the nearest other, and the cell was strained to cancel its mean normal stresses across the line, which leaves shear stresses of up to 0.6 GPa. One dislocation takes the defect.", "method": "Plane-wave PAW DFT in our DFT code, at 0 K, with no vibrations or spin–orbit coupling. Every run has a cutoff of 330 eV (the middle of its fade, and below the program's default for many elements) and Gaussian smearing of 0.25 eV. PBEsol relaxed the structures, at its own lattice. The values in r²SCAN and RPBE are single points on those, scaled to each one's own volume. Each supercell's energy follows our DFT code's search for lower electronic states, magnetic ones included. The reference is a perfect supercell of 216 atoms with the same length along the line. Forces are under 0.02 eV/Å, with the atoms over 11 Å across the line from the defect held, on a 1×1×2 k-mesh that is shifted by a quarter step. Half-shifted meshes of 2×2×8 and 3×3×8 in the two cells, run from the same moments with no new search, change PBEsol's binding by +0.01 eV, which is added to each method's value. They also decide between places within 0.08 eV.", "search": "At the core the learned potential PET-MAD made 88 relaxations, from unlike hollows and other places and from random leaps. DFT relaxed 4 structures: the lowest of those. The perfect crystal was searched likewise, with 2 in DFT.", "known_errors": "This kind of calculation narrowly missed its check against measurements. r²SCAN gave 9 of 13 bindings within a factor of 1.5 (median error 18%), while H in Al, N in Fe, O in Ta and Ag in Al were 36 to 70% too weak. Differences between like cases had 13 of 16 signs right, but a median error of 53%, where 50% was allowed. That covers only the hosts Al, Fe, Ni, Cu, Ag, Ta and W. In a test with embedded-atom potentials, this cell bound a vacancy 9% more strongly in W and 9% more strongly in Fe than a cell over twice as wide. In 5 DFT repeats, a line at least half as long again changed the binding by 0.015 eV (3%) on average. In 11 random cases, a search twice as wide and from another seed changed none by over 0.03 eV (3%). On nine bindings in Al, Cu, Mo and W, eight of them in smaller cells, r²SCAN in VASP differed by 0.012 eV (2%) on average, and by at most 0.035 eV (9%). On 27 in Al, Nb and Ta it differed by 0.029 eV (4%) on average, and most for Fe, whose moments differed too: by 0.12 eV (14%) in Ta, and by 0.23 eV in Nb, where our DFT code found no binding. In 58 tests of r²SCAN, PBEsol and RPBE on small cells, these settings gave forces within 0.5% of those at 600 eV with the default cores.", "binding_energy_eV": {"PBEsol": 2.95, "r²SCAN": 3.03, "RPBE": 2.89}, "agreement": "All find attraction. They span 0.14 eV, or 5% of their mean size.", "structures_in_PBEsol": {"about": "Of the main states. Atoms are given in Å from the guest, with z along the line, and at the core y normal to {110}. The crystal's nearest neighbours are 2.71 Å apart. An interstitial's clean site is the six nearest atoms of the clean cell. A Löwdin charge depends on its basis, and suits only a comparison of the two places.", "clean_core": {"atoms_unlike_the_crystal's_by_common_neighbour_analysis_in_2.71_ang_of_line": {"other": 4}}, "at_the_core": {"ang_from_the_core's_middle": 2.0, "side": "away from the extra half-plane (stretched)", "clean_site's_Voronoi_volume_percent_over_the_crystal's": 6.2, "nearest_atoms": "4 Mo at 2.13–2.23 Å", "host_atoms_that_moved_over_0.3_bonds": 0, "Lowdin_charge_e": -0.4, "moment_added_to_the_cell_muB": 0.0, "atoms": ["F 0.00 0.00 0.00", "Mo 1.70 -0.09 -1.27", "Mo -0.30 2.08 -0.55", "Mo -2.17 -0.13 0.23", "Mo 1.55 -0.12 1.60", "Mo 0.93 -2.50 -0.10", "Mo -1.41 -2.49 -0.91", "Mo -0.23 2.03 2.26", "Mo -1.96 -0.09 -2.54", "Mo -1.40 -2.45 1.79", "Mo 2.57 2.15 0.55", "Mo -1.86 -0.05 2.95", "Mo 0.90 -2.44 2.63", "Mo -0.25 1.98 -3.20", "Mo 0.90 -2.43 -2.78", "Mo -3.05 2.12 1.17", "Mo 2.59 2.15 -2.17", "Mo -3.05 2.14 -1.55", "Mo 3.28 -2.26 0.72"]}, "in_the_perfect_crystal": {"nearest_atoms": "4 Mo at 2.02–2.03 Å", "host_atoms_that_moved_over_0.3_bonds": 0, "Lowdin_charge_e": -0.32, "moment_added_to_the_cell_muB": 0.0, "atoms": ["F 0.00 0.00 0.00", "Mo 1.83 -0.66 -0.54", "Mo 0.33 1.92 0.52", "Mo -1.15 -0.67 -1.53", "Mo -1.17 -0.64 1.52", "Mo 1.58 -0.59 2.30", "Mo 0.27 1.68 -2.31", "Mo 0.29 -2.84 0.46", "Mo -2.32 1.68 -0.47", "Mo 2.85 1.65 1.35", "Mo 2.84 1.66 -1.36", "Mo 0.28 1.65 3.17", "Mo 1.56 -0.57 -3.18", "Mo 0.28 -2.80 -2.26", "Mo -2.29 1.66 2.25", "Mo -2.30 -2.81 -0.45", "Mo -3.58 -0.57 0.44"]}}, "run_times": ["PBEsol relaxation of the host alone in the dipole's cell, with a search for lower electronic states, in our DFT code (609 atoms): 175 s on one H200.", "a search of a defect's sites and shapes, with the learned potential PET-MAD, 2 runs (216 to 609 atoms): 350 to 882 s each on 16 vCPUs (AMD EPYC).", "PBEsol relaxation of the defect in the dipole's cell, with a search for lower electronic states, in our DFT code, 2 runs (610 atoms): 179 to 197 s each on one H200.", "PBEsol relaxation of the defect in the dipole's cell, with a search for lower electronic states, in our DFT code, 2 runs (610 atoms): 168 to 176 s each on one H100.", "PBEsol single point of the host alone in the dipole's cell, on a finer mesh, in our DFT code (609 atoms): 94 s on one H100.", "PBEsol single point of the defect in the dipole's cell, on a finer mesh, in our DFT code (610 atoms): 88 s on one H200.", "r²SCAN single point of the defect in the dipole's cell, with a search for lower electronic states, in our DFT code (610 atoms): 264 s on one H200.", "r²SCAN single point of the host alone in the dipole's cell, with a search for lower electronic states, in our DFT code (609 atoms): 256 s on one H100.", "RPBE single point of the defect in the dipole's cell, with a search for lower electronic states, in our DFT code (610 atoms): 145 s on one H200.", "RPBE single point of the host alone in the dipole's cell, with a search for lower electronic states, in our DFT code (609 atoms): 140 s on one H200.", "PBEsol relaxation of the host alone in the perfect supercell, with a search for lower electronic states, in our DFT code (216 atoms): 694 s on 16 vCPUs (AMD EPYC).", "PBEsol relaxation of the defect in the perfect supercell, with a search for lower electronic states, in our DFT code, 2 runs (217 atoms): 739 to 797 s each on 16 vCPUs (AMD EPYC).", "PBEsol single point of the host alone in the perfect supercell, on a finer mesh, in our DFT code (216 atoms): 24 s on one H100.", "PBEsol single point of the defect in the perfect supercell, on a finer mesh, in our DFT code (217 atoms): 27 s on one H200.", "r²SCAN single point of the defect in the perfect supercell, with a search for lower electronic states, in our DFT code (217 atoms): 1,440 s on 16 vCPUs (AMD EPYC).", "r²SCAN single point of the host alone in the perfect supercell, with a search for lower electronic states, in our DFT code (216 atoms): 1,395 s on 16 vCPUs (AMD EPYC).", "RPBE single point of the defect in the perfect supercell, with a search for lower electronic states, in our DFT code (217 atoms): 865 s on 16 vCPUs (AMD EPYC).", "RPBE single point of the host alone in the perfect supercell, with a search for lower electronic states, in our DFT code (216 atoms): 748 s on 16 vCPUs (AMD EPYC)."]}